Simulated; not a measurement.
{"formula": "AgMgCr4Se8", "space_group": "F-43m", "property": "orbital make-up of the electronic states", "method": {"name": "r²SCAN, with Löwdin's projections of the states", "program": "our DFT code", "known_error": "In our tests on 61 crystals, our DFT code and VASP agreed within 0.05 eV on a centre and 1 point on a share nine times in ten, but another choice of orbitals often changes a share by 10 to 60% of itself, and typically moves a centre by 0.1 eV, or by 0.3 for an early metal's d and 0.7 for a metal's p."}, "notes": ["Our DFT code projects the states on free atoms' orbitals, made orthogonal by Löwdin's method, and our own script averages over energy, so counts and shares are approximate.", "A shell's centre is the mean energy of the middle 80% of its filled states, over all its element's atoms, and its marks are the means around their 10% and 90% points. Its count includes its share of the bonds, so a formally empty shell has one too.", "Energies are from the Fermi level, and states are counted down to −12 eV, or −17 for Cr 3d and Se 4p. A shell may have gaps between its marks, so its centre is a mean and needn't be a level. Weight in a distant band can pull a mark far out, and the centre too.", "Densities of states are of both spins, and are converged to about 5%, except beside narrow peaks and in dips. Those at the Fermi level are averaged over about 0.1 eV, so beside a steep edge they take in its tail.", "The rest of the states lies in shells that aren't named, such as most elements' outer s, or in no orbital, as between the atoms. Most metals' empty p shells aren't projected on, so their neighbours' counts and shares take in part of that weight.", "These states are calculated without spin–orbit coupling, which would split Se 4p.", "The remaining notes are on the crystal's structure and ground state.", "Without a U, r²SCAN can turn an insulating sulfide or selenide with moments into a metal, as r²SCAN did GaV₄S₈ in our tests, though most such metals had no gap in HSE06 either.", "r²SCAN can give a metal moments that are too large, or that the real one lacks, and can choose the wrong order."], "values": {"filled_shells": {"Ag 4d": {"electrons_per_atom": 9.7, "centre_eV": -3.65, "lower_mark_eV": -4.7, "upper_mark_eV": -1.7}, "Cr 3d": {"electrons_per_atom": 4.7, "centre_eV": -1.97, "lower_mark_eV": -4.4, "upper_mark_eV": -0.8}, "Se 4p": {"electrons_per_atom": 4.7, "centre_eV": -2.7, "lower_mark_eV": -4.7, "upper_mark_eV": -0.8}}, "states_at_the_fermi_level_per_eV_per_atom": 0.4, "mean_states_per_eV_per_atom_in_ranges_from_the_fermi_level": {"−1.5 to 0 eV": 0.86, "−0.3 to 0 eV": 0.42, "0 to 0.3 eV": 0.24, "0 to 1.5 eV": 0.072}, "shares_at_the_fermi_level_percent": {"Se 4p": 72, "Cr 3d": 18, "Ag 4d": 6, "the rest": 4}, "states_at_the_fermi_level_per_eV_per_atom_of_its_element": {"Ag 4d": 0.34, "Cr 3d": 0.26, "Se 4p": 0.51}}, "structure": {"cell": {"a": 10.701}, "sites": [["Ag", "4a", 0, 0, 0], ["Mg", "4c", 0.25, 0.25, 0.25], ["Cr", "16e", 0.6256, 0.6256, 0.6256], ["Se", "16e", 0.3874, 0.3874, 0.3874], ["Se", "16e", 0.8615, 0.8615, 0.8615]], "relaxed_in": "r²SCAN", "starting_structure": "a guess, made by putting other elements into another crystal's structure, and relaxing or resizing it with learned potentials"}, "ground_state": {"method": "r²SCAN", "program": "our DFT code", "energy_above_hull_meV_per_atom": 7, "magnetic_order": "ferromagnetic"}, "notes_on_the_results": {"notes": ["Within 1.5 eV of the Fermi level the density of states, per eV and atom and averaged over about 0.1 eV, is highest (1.90) at −1.25 eV. It stays above half of that from −2.78 to −0.98 eV, which reaches beyond those 1.5 eV. Unaveraged, it is under 0.002, as in a gap or a very light band, from about +0.28 to +1.18 eV.", "The remaining notes are on the crystal's structure and ground state.", "The ground state's Fermi level lies about 0.3 eV below a gap of about 0.9 eV, with 1 hole between them for every 14 atoms."]}, "run_times": {"this_property": ["Our DFT code, r²SCAN single point with density of states (14 atoms, 6×6×6 k-mesh, 11×11×11 k-mesh for the density of states, spin-polarised): 60 s on 16 vCPUs (AMD EPYC)."]}}